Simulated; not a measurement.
{"material": "Pm-3m YbHg(110) on Fm-3m PbSe(110)", "family": "metals on semiconductors and insulators", "design": {"substrate": "PbSe", "film": "YbHg", "fit": 1}, "method": "One abrupt interface between two stoichiometric slabs in vacuum, at 0 K, with the film strained to the substrate. Indices are on the axes of each space group's standard setting. Each crystal was relaxed beforehand in r²SCAN+rVV10 in VASP. The learned potential PET-MAD ranked its faces and endings, and with D3 chose the arrangement, and but for magnetic metals and some other magnets set the film's thinning and inner displacements and each slab's far face, which DFT holds as they are. r²SCAN+rVV10 in our DFT code (PAW, 480 eV, dipole correction) relaxed up to 6 Å on each side of the interface, and the same atoms of each slab alone, for up to three pairs of endings. The values are those of the pair with the highest work of separation less the cost of its two cuts, which is the potential's less what the bare slabs gain in DFT. Band edges are those of the unstrained bulk crystals in HSE06, plus any spin–orbit shift, lined up by the atoms' potentials in each slab's middle, and followed to the interface along any field there. The spin–orbit shifts of PbSe are HSE06's own, on that build. They're how far the whole zone's edges move, against the mean potential, when the coupling is turned on.", "check_against_measurements": {"summary": "The barriers were compared with published measurements on 249 pairs, whatever face was measured and with a pair's two barriers related by its measured gap, and were 0.45 eV off for electrons and 0.53 for holes (root mean square), with the largest misses on wide gaps. Their differences between two substrates under one metal beat predicting none, though for electrons only narrowly without the gaps of over 5 eV, but those between two metals on one substrate didn't: they were 0.44 eV off against 0.38, though 70% of those measured at 0.2 eV or more had the right sign. The works were compared with those of 62 pairs, mostly from liquid drops on ceramics or glass and then raised by 28% (the median by which the solid metals' calculated surface energies exceed their liquids' measured surface tensions), and were 0.76 J/m² too high on average, most of all on nitrides, SiC and diamond, and their differences were worse than predicting none (1.04 against 0.54 J/m²). The dipole is unchecked. Where two metals' barriers were calculated to differ by 0.65 eV or more, the measured difference was typically a third of that, so a ranking of metals is the calculation's, and may not hold in real contacts. The 25 electron barriers that were calculated at 0.6 eV or less, with 1.5 eV or more for holes, were 0.5 eV too low on average. About a fifth of the library was added after this comparison: most of its magnets, ordered alloys and semimetals, every crystal of over 24 atoms, and those with Pr, Nd or a noble gas. Eleven electron barriers with those metals, seven of them Cr's, were then 0.77 eV off, or 0.43 without Cr on BN, which was 2.2 eV too low. Three more were stopped unfinished.", "properties": {"electron barrier": {"bar": "missed, with an error in a change of substrate of 0.63 eV, against a bar of 0.40 and 1.31 for predicting no change", "least_change_taken_as_resolved": "0.65 eV"}, "hole barrier": {"bar": "missed, with an error in a change of substrate of 0.80 eV, against a bar of 0.40 and 1.71 for predicting no change", "least_change_taken_as_resolved": "0.8 eV"}}, "failed": {"a barrier's change between two metals on one substrate": "an error of 0.44 eV, against a bar of 0.40 and 0.38 for predicting no change", "work of separation": "an error in a change of 1.04 J/m², against a bar of 0.45 and 0.54 for predicting no change"}}, "known_limit": "Against measurements of liquid metals on crystals with a gap, this method's works of separation did worse than predicting no change. They are those of ideal, clean faces, and can be many times the measured ones, above all on diamond, SiC and nitrides. Our DFT code often warns that a k-mesh, which is shifted off Γ, lacks the crystal's symmetry. For 107 bulk crystals with that warning, the HSE06 gaps were within 0.1 eV of VASP's. Its effect on the slabs is untested.", "warnings": ["Nothing tests how far the two crystals would react in time, or whether this interface could be grown. Other faces, endings or oxygen contents can give very different values."], "caution": "Some of these results are doubtful; see the notes after them.", "substrate": {"formula": "PbSe", "space_group": "Fm-3m", "lattice_lengths_A": null, "face": "(110)", "cells_in_the_ending": 1, "outer_planes_before_relaxing": "PbSe, PbSe at 2.2 Å", "on_the_relaxed_bare_face": "each element's outermost atom lies at a depth of 0.0 Å for Se and 0.1 Å for Pb", "hse06_gap_eV": 0.15, "r2scan_rvv10_gap_without_spin_orbit_coupling_eV": 0.57, "spin_orbit_coupling_included": true, "bare_ionisation_energy_eV": 4.69, "bare_electron_affinity_eV": 4.54}, "film": {"formula": "YbHg", "space_group": "Pm-3m", "lattice_lengths_A": null, "face": "(110)", "cells_in_the_ending": 1, "outer_planes_before_relaxing": "YbHg, YbHg at 2.6 Å", "on_the_relaxed_bare_face": "each element's outermost atom lies at a depth of 0.0 Å for Yb and 0.2 Å for Hg", "note": "The lattice lengths are the unstrained crystal's, and the bare levels the strained film's.", "bare_work_function_eV": 3.42}, "fit": null, "values": {"electron_barrier_eV": null, "hole_barrier_eV": null, "work_of_separation_J_per_m2": 1.32, "shortest_distance_across_A": 2.82, "interface_dipole_eV": null}, "standard_errors": {"electron_barrier_eV": null, "hole_barrier_eV": null, "interface_dipole_eV": null}, "definitions": {"electron_barrier_eV": "The substrate's conduction edge less the Fermi level.", "hole_barrier_eV": "The Fermi level less the substrate's valence edge.", "work_of_separation_J_per_m2": "The energy to part the interface into two relaxed slabs, with the film still strained.", "shortest_distance_across_A": "The shortest distance between an atom of the substrate and one of the film.", "interface_dipole_eV": "How far joining raises the film's levels against the substrate's, from where a common vacuum level puts them.", "standard_errors": "Rough allowances for tied endings, a field in a slab, charge in r²SCAN's bands or a semimetal's gap on the k-mesh. They aren't statistical, and leave out the method's own error."}, "search": ["the learned potential PET-MAD, with D3's dispersion, relaxed 32 placings, and has a work of separation of 1.19 J/m² for this one", "PbSe ends, before relaxing and in one cell of its face, in PbSe, PbSe at 2.2 Å", "YbHg ends, before relaxing and in one cell of its face, in YbHg, YbHg at 2.6 Å", "the potential has no spin, and was given Ca in place of Yb"], "other_endings": [], "bonding": "shortest distance across 2.82 Å (Yb–Se, the film's atom first); contacts within 1.17 times their covalent radii and 0.7 Å of both atoms' shortest: Yb–Se 7.5 per nm² at 2.82–2.92 Å, Hg–Pb 3.7 per nm² at 3.21–3.23 Å, Yb–Pb 3.7 per nm² at 3.24–3.27 Å", "structure": {"cell_A": [[0.0, 6.145, 0.0], [-8.69, 0.0, 0.0], [0.0, 0.0, 50.4]], "symbols": "Pb Se Pb Se Pb Se Pb Se Pb Se Pb Se Pb Se Pb Se Pb Se Pb Se Pb Se Pb Se Pb Se Pb Se Pb Se Pb Se Pb Se Pb Se Pb Se Pb Se Pb Se Pb Se Yb Hg Yb Hg Yb Hg Yb Hg Yb Hg Yb Hg Yb Hg Yb Hg Yb Hg Yb Hg Yb Hg Yb Hg Yb Hg Yb Hg Yb Hg", "substrate_atoms": 44, "positions_from_the_learned_potential_A": [[-4.34, 0.2, 7.47], [-4.35, 2.99, 7.44], [-2.18, 3.08, 9.38], [-2.17, 6.14, 9.4], [-4.34, 0.03, 11.79], [-4.34, 3.04, 11.79], [-2.17, 3.07, 13.87], [-2.17, 0.0, 13.87], [-4.35, 0.0, 16.04], [-4.35, 3.07, 16.04], [-2.17, 3.07, 18.21], [-2.17, 0.0, 18.21], [-4.35, 0.0, 20.39], [-4.35, 3.07, 20.39], [-2.17, 3.07, 22.56], [-2.17, 0.0, 22.56], [-4.36, 6.14, 24.71], [-4.38, 3.08, 24.76], [-2.21, 3.07, 26.9], [-2.07, 6.07, 26.86], [-4.09, 0.94, 29.23], [-4.42, 4.03, 29.25], [-8.69, 0.2, 7.47], [-0.0, 2.99, 7.44], [-6.52, 3.08, 9.38], [-6.52, 6.14, 9.4], [-8.69, 0.03, 11.79], [-8.69, 3.04, 11.79], [-6.52, 3.07, 13.87], [-6.52, 0.0, 13.87], [0.0, 0.0, 16.04], [0.0, 3.07, 16.04], [-6.52, 3.07, 18.21], [-6.52, 0.0, 18.21], [0.0, 0.0, 20.39], [0.0, 3.07, 20.39], [-6.52, 3.07, 22.56], [-6.52, 0.0, 22.56], [-8.67, 6.13, 24.77], [-0.0, 3.03, 24.86], [-6.45, 3.18, 27.0], [-6.58, 6.13, 26.85], [-8.68, 6.02, 28.87], [-0.1, 3.07, 29.12], [-8.09, 1.47, 42.96], [-8.09, 4.54, 42.51], [-6.65, 3.51, 39.91], [-0.85, 2.49, 40.23], [-8.1, 1.46, 37.26], [-8.1, 4.54, 37.26], [-6.64, 3.5, 34.56], [-0.94, 2.6, 34.15], [-7.93, 1.76, 31.57], [-8.31, 4.85, 32.12], [-2.3, 3.51, 42.96], [-2.3, 0.44, 42.51], [-0.85, 5.56, 39.91], [-3.75, 4.53, 40.23], [-2.3, 3.51, 37.26], [-2.3, 0.44, 37.26], [-0.88, 5.66, 34.65], [-3.64, 4.42, 34.14], [-2.26, 3.55, 31.03], [-2.26, 0.48, 31.92], [-5.2, 5.56, 42.96], [-5.2, 2.49, 42.51], [-3.75, 1.46, 39.91], [-6.64, 0.44, 40.23], [-5.2, 5.56, 37.26], [-5.2, 2.49, 37.26], [-3.73, 1.36, 34.65], [-6.66, 0.43, 34.49], [-5.35, 5.27, 31.65], [-4.96, 2.2, 32.09]], "relaxed_positions_A": [[-4.34, 0.2, 7.47], [-4.35, 2.99, 7.44], [-2.18, 3.08, 9.38], [-2.17, 6.14, 9.4], [-4.34, 0.03, 11.79], [-4.34, 3.04, 11.79], [-2.17, 3.07, 13.87], [-2.17, 0.0, 13.87], [-4.35, 0.0, 16.04], [-4.35, 3.07, 16.04], [-2.17, 3.07, 18.21], [-2.17, 0.0, 18.21], [-4.35, 0.0, 20.39], [-4.35, 3.07, 20.39], [-2.17, 3.07, 22.56], [-2.17, 0.0, 22.56], [-4.38, 6.15, 24.76], [-4.4, 3.09, 24.78], [-2.19, 3.15, 26.87], [-2.1, 6.13, 26.85], [-4.01, 0.93, 29.21], [-4.32, 4.03, 29.3], [-8.69, 0.2, 7.47], [-0.0, 2.99, 7.44], [-6.52, 3.08, 9.38], [-6.52, 6.14, 9.4], [-8.69, 0.03, 11.79], [-8.69, 3.04, 11.79], [-6.52, 3.07, 13.87], [-6.52, 0.0, 13.87], [0.0, 0.0, 16.04], [0.0, 3.07, 16.04], [-6.52, 3.07, 18.21], [-6.52, 0.0, 18.21], [0.0, 0.0, 20.39], [0.0, 3.07, 20.39], [-6.52, 3.07, 22.56], [-6.52, 0.0, 22.56], [-8.64, 6.17, 24.79], [0.01, 3.08, 24.85], [-6.47, 3.19, 27.0], [-6.56, 6.15, 26.89], [-8.75, 5.98, 28.97], [-0.17, 3.04, 29.21], [-8.07, 1.46, 42.75], [-8.07, 4.53, 42.29], [-6.63, 3.5, 39.69], [-0.83, 2.47, 40.01], [-8.07, 1.45, 37.05], [-8.07, 4.52, 37.05], [-6.62, 3.48, 34.44], [-0.9, 2.56, 34.15], [-8.02, 1.65, 31.59], [-8.18, 4.74, 32.03], [-2.28, 3.5, 42.75], [-2.28, 0.43, 42.29], [-0.83, 5.55, 39.69], [-3.73, 4.52, 40.01], [-2.28, 3.5, 37.05], [-2.28, 0.43, 37.05], [-0.86, 5.63, 34.48], [-3.66, 4.45, 34.16], [-2.26, 3.52, 31.2], [-2.25, 0.45, 31.86], [-5.18, 5.55, 42.75], [-5.17, 2.48, 42.29], [-3.73, 1.45, 39.69], [-6.62, 0.43, 40.01], [-5.18, 5.55, 37.05], [-5.18, 2.48, 37.05], [-3.71, 1.39, 34.47], [-6.63, 0.41, 34.43], [-5.26, 5.31, 31.63], [-5.09, 2.23, 31.97]], "largest_force_eV_per_A": 0.017}, "notes_on_the_results": {"warnings": ["Spin–orbit coupling may close or invert PbSe's gap, so its edges may be out by a few tenths of an eV.", "The Fermi level has reached r²SCAN's own conduction band, whose carriers hold it back, so the barriers are less sure. The edges are read just behind the relaxed atoms.", "In the joined cell, through much of the slab of YbHg, some distances between neighbours have changed by about 0.3 Å beyond any strain, so it may no longer have the structure that is named.", "The comparison with measurements had no search of the whole zone, and took every spin–orbit shift from r²SCAN, so it doesn't test how the edges of PbSe are found here."], "why_null": "Values of electron_barrier_eV, hole_barrier_eV, interface_dipole_eV, lattice_lengths_A and fit that aren't known to be sound are left out."}, "run_times": ["structure search with the learned potential PET-MAD and D3 (74 atoms): 112 s on 16 vCPUs (Intel Xeon).", "r²SCAN+rVV10 potentials and edges of a bulk crystal in our DFT code (2 atoms): 4 s on 16 vCPUs (AMD EPYC).", "HSE06 band edges of a bulk crystal in our DFT code (2 atoms): 6 s on 16 vCPUs (AMD EPYC).", "r²SCAN+rVV10 relaxation of a slab in our DFT code, 2 runs (30 to 74 atoms): 265 to 1,725 s each on 16 vCPUs (AMD EPYC, Intel Xeon).", "r²SCAN+rVV10 single point of a slab in our DFT code, 2 runs (30 to 74 atoms): 145 to 920 s each on 16 vCPUs (AMD EPYC).", "r²SCAN+rVV10 relaxation of a slab in our DFT code (44 atoms): 53 s on 16 vCPUs (AMD EPYC).", "r²SCAN+rVV10 single point of a slab in our DFT code (44 atoms): 59 s on 16 vCPUs (AMD EPYC).", "HSE06 band edges of PbSe, at listed points and over the zone, in our DFT code (2 atoms): 9 s on 16 vCPUs (Intel Xeon).", "HSE06 band edges of PbSe over the zone, without and with spin–orbit coupling, each started from r²SCAN, in our DFT code (2 atoms): 41 s on 16 vCPUs (Intel Xeon)."]}